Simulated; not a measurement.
{"formula": "SrSb2S4", "space_group": "P2_1/c", "property": "effective masses", "method": {"name": "r²SCAN+rVV10 without spin–orbit coupling or phonons, as the bare bands' conductivity masses, averaged over each edge's carriers at 300 K", "program": "The DFT code and BoltzTraP2 26.3.1", "known_error": "In our tests against HSE06 with spin–orbit coupling, r²SCAN's mean masses were 8% off for the electrons of 12 semiconductors and 13% off for the holes of nine, which were mostly too light."}, "notes": ["A carrier's mass is the harmonic mean over directions.", "The distance to the next band is the least at one k-point, among the states within 0.1 eV of the edge.", "Spin–orbit coupling on its heavy atoms can change the masses markedly.", "Coordinates of k are in the reciprocal axes of the conventional cell.", "The remaining notes are on the crystal's structure and ground state.", "The gap in r²SCAN+rVV10 is typically 20 to 30% too narrow, by our tests."], "caution": "Some of these results are doubtful; see the notes after them.", "values": {"electron_mass_mₑ": 2.2, "electron_masses_by_direction_mₑ": {"along b": 1.5, "at 2° from c": 2.6, "at 2° from the normal to the bc plane": 3.4}, "electron_density_of_states_mass_mₑ": 2.9, "effective_density_of_conduction_states_at_300_K_per_cm3": 1.2e+20, "conduction_bottom_at": "near k = (0, 0.4, 0)", "distance_to_the_next_conduction_band_eV": 0.0, "hole_mass_mₑ": 2.0, "hole_masses_by_direction_mₑ": {"at 4° from a": 1.1, "along b": 2.1, "at 4° from the normal to the ab plane": 11}, "hole_density_of_states_mass_mₑ": 3.2, "effective_density_of_valence_states_at_300_K_per_cm3": 1.4e+20, "valence_top_at": "zone-boundary point k = (0.5, 0, 0)", "distance_to_the_next_valence_band_eV": 0.0}, "structure": {"cell": {"a": 8.779, "b": 8.041, "c": 20.27, "beta": 100.05}, "sites": [["Sr", "4e", 0.0096, 0.0387, 0.2944], ["Sr", "4e", 0.4872, 0.5456, 0.1964], ["Sb", "4e", 0.0743, 0.7054, 0.967], ["Sb", "4e", 0.1988, 0.5294, 0.6245], ["Sb", "4e", 0.3559, 0.1496, 0.5023], ["Sb", "4e", 0.349, -0.0019, 0.8843], ["S", "4e", 0.0022, 0.1617, 0.1556], ["S", "4e", 0.1298, 0.5019, 0.0762], ["S", "4e", 0.1581, 0.1438, 0.9719], ["S", "4e", 0.2434, 0.6842, 0.7309], ["S", "4e", 0.2715, 0.5438, 0.9069], ["S", "4e", 0.2675, 0.157, 0.7823], ["S", "4e", 0.4226, 0.16, 0.1567], ["S", "4e", 0.4585, 0.713, 0.5661]], "relaxed_in": "r²SCAN+rVV10", "starting_structure": "a guess, made by putting other elements into another crystal's structure, and relaxing or resizing it with learned potentials"}, "ground_state": {"method": "r²SCAN+rVV10", "program": "dft", "energy_above_hull_meV_per_atom": 0, "magnetic_order": "none"}, "notes_on_the_results": {"notes": ["A check of the slopes at some points suggests that the interpolation makes the electrons about 8% too heavy."]}, "run_times": {"this_property": ["r²SCAN+rVV10 single point with band energies, 6 runs (56 atoms, 9 k-points): from 28 s (bands at 18 k-points) to 6.8 min (bands at 320 k-points) on 16 vCPUs, summing to 24 min.", "BoltzTraP2, band interpolation and Boltzmann transport (56 atoms, 10 bands, 641 irreducible k-points): 15 s on 4 vCPUs (Intel Xeon).", "Together these used 6.4 vCPU-hours."]}}